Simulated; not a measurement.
{"material": "amorphous Y₄₃Si₃₇Al₁₃Ti₇ oxide", "family": "silicate, aluminate and oxynitride glasses", "design": {"Al": 13, "Mg": 0, "Sr": 0, "La": 0, "Y": 43, "Sc": 0, "Ta": 0, "Ti": 7, "nitrogen": 0}, "nominal_atomic_percent": {"Y": 15.81, "Si": 13.6, "Al": 4.78, "Ti": 2.57, "O": 63.23}, "method": "One small cell of this glass, which a learned potential quenched from the melt. r²SCAN in the DFT code relaxed the atoms without spin, in a cell whose volume the potential had set, and HSE06 was run on the result. A gap lies between a cell's highest filled and lowest empty levels at Γ, so tail and defect states count. The formation energy is from the elements' crystals and O₂ and N₂ molecules, with no correction. The quench is many orders of magnitude faster than any real melt's, and the glass has no hydrogen or pores, so a deposited film may be denser or lighter. This composition may crystallise or unmix when it is really melted.", "check_against_measurements": "None of these values has been checked against measurements.", "atoms_in_the_cell": {"Al": 3, "O": 50, "Si": 11, "Ti": 2, "Y": 13}, "shows_crystalline_order": false, "formation_energy_ev_per_atom": -3.373, "r2scan_gap_ev": 3.672, "hse06_gap_ev": 4.935, "relaxation": {"converged": true, "steps": 7, "energy_change_ev": -0.089, "largest_force_left_ev_per_angstrom": 0.02}, "structure_from_the_learned_potential": {"cubic_cell_side_angstrom": 10.209, "positions_angstrom": {"Al": [[9.389, 4.6, 7.352], [4.655, 9.864, 3.347], [2.932, 3.59, 1.723]], "O": [[2.055, 2.346, 0.834], [6.173, 0.492, 3.242], [4.694, 3.453, 1.337], [6.042, 7.293, 7.216], [4.974, 5.903, 2.35], [7.19, 9.525, 5.449], [9.557, 7.836, 4.193], [4.257, 1.263, 9.3], [3.427, 6.57, 6.738], [8.706, 5.603, 8.647], [1.26, 1.457, 8.633], [10.202, 3.334, 3.814], [2.759, 2.669, 5.942], [8.613, 8.228, 7.616], [4.355, 6.301, 9.082], [5.369, 4.669, 7.158], [0.371, 3.873, 9.555], [0.85, 0.7, 3.311], [3.036, 3.128, 3.45], [2.053, 8.758, 3.816], [6.422, 6.156, 4.546], [3.702, 0.594, 4.48], [8.717, 0.82, 8.895], [0.867, 4.964, 7.059], [2.565, 9.317, 9.481], [10.061, 9.853, 0.525], [5.157, 2.688, 5.173], [1.594, 5.897, 3.613], [8.773, 10.039, 3.349], [8.625, 5.171, 5.862], [9.742, 5.798, 1.763], [8.552, 3.07, 7.442], [5.343, 9.193, 9.523], [8.073, 7.625, 10.087], [0.42, 7.396, 8.984], [7.457, 0.042, 0.842], [2.167, 5.155, 1.191], [4.181, 9.731, 7.297], [4.743, 8.18, 3.952], [6.671, 5.193, 0.565], [8.06, 1.836, 4.524], [2.843, 3.644, 8.85], [6.896, 3.891, 2.787], [7.218, 2.666, 9.818], [4.094, 10.087, 1.732], [1.044, 9.326, 6.194], [6.774, 7.691, 2.352], [9.186, 2.033, 1.331], [1.136, 7.692, 1.596], [6.475, 1.465, 7.583]], "Si": [[7.46, 0.334, 4.211], [5.827, 4.549, 1.793], [3.687, 2.224, 4.666], [8.827, 0.706, 0.386], [9.018, 7.188, 8.84], [7.722, 2.098, 8.388], [5.722, 6.986, 3.375], [1.14, 6.127, 2.094], [1.593, 2.759, 9.493], [4.859, 6.178, 7.498], [3.966, 9.905, 8.923]], "Ti": [[0.476, 9.29, 4.422], [9.604, 1.82, 3.219]], "Y": [[4.399, 2.712, 7.518], [5.878, 7.231, 0.246], [3.182, 8.523, 5.7], [8.03, 7.207, 5.636], [1.955, 9.745, 1.551], [7.005, 3.877, 5.02], [0.578, 9.682, 8.372], [1.465, 4.349, 5.04], [8.973, 8.088, 1.88], [8.727, 4.258, 0.538], [2.049, 5.717, 8.833], [5.632, 1.245, 0.856], [6.591, 9.439, 7.6]]}}, "structure_relaxed_by_dft": {"cubic_cell_side_angstrom": 10.209, "positions_angstrom": {"Al": [[9.387, 4.593, 7.36], [4.677, 9.868, 3.358], [2.916, 3.591, 1.735]], "O": [[2.052, 2.334, 0.843], [6.19, 0.503, 3.234], [4.678, 3.459, 1.335], [6.024, 7.301, 7.216], [4.971, 5.901, 2.361], [7.215, 9.51, 5.415], [9.58, 7.836, 4.202], [4.261, 1.273, 9.318], [3.404, 6.604, 6.759], [8.705, 5.6, 8.654], [1.242, 1.461, 8.651], [10.157, 3.34, 3.78], [2.761, 2.651, 5.954], [8.629, 8.213, 7.612], [4.352, 6.311, 9.089], [5.321, 4.69, 7.136], [0.361, 3.857, 9.57], [0.859, 0.722, 3.328], [3.021, 3.106, 3.458], [2.031, 8.764, 3.822], [6.428, 6.153, 4.538], [3.721, 0.58, 4.502], [8.718, 0.823, 8.901], [0.859, 4.969, 7.049], [2.572, 9.337, 9.49], [10.046, 9.832, 0.531], [5.161, 2.689, 5.161], [1.599, 5.857, 3.628], [8.789, 10.026, 3.311], [8.615, 5.15, 5.864], [9.762, 5.809, 1.76], [8.559, 3.059, 7.444], [5.346, 9.193, 9.498], [8.08, 7.625, 10.085], [0.42, 7.393, 8.993], [7.443, 0.043, 0.837], [2.169, 5.161, 1.194], [4.165, 9.76, 7.304], [4.747, 8.179, 3.965], [6.656, 5.196, 0.554], [8.09, 1.819, 4.512], [2.822, 3.646, 8.843], [6.89, 3.877, 2.752], [7.198, 2.67, 9.81], [4.09, 10.087, 1.752], [1.063, 9.309, 6.203], [6.767, 7.713, 2.354], [9.193, 2.022, 1.303], [1.155, 7.708, 1.636], [6.482, 1.456, 7.574]], "Si": [[7.489, 0.32, 4.181], [5.81, 4.555, 1.775], [3.686, 2.216, 4.68], [8.817, 0.686, 0.383], [9.028, 7.181, 8.842], [7.718, 2.099, 8.39], [5.727, 6.988, 3.37], [1.158, 6.132, 2.109], [1.591, 2.759, 9.509], [4.837, 6.197, 7.506], [3.974, 9.924, 8.93]], "Ti": [[0.484, 9.296, 4.442], [9.611, 1.812, 3.187]], "Y": [[4.4, 2.73, 7.524], [5.896, 7.238, 0.226], [3.175, 8.544, 5.724], [8.056, 7.191, 5.628], [1.948, 9.791, 1.554], [7.008, 3.86, 4.985], [0.587, 9.689, 8.384], [1.444, 4.312, 5.036], [8.993, 8.08, 1.891], [8.731, 4.258, 0.552], [2.036, 5.715, 8.82], [5.646, 1.27, 0.865], [6.587, 9.435, 7.567]]}}, "run_times": ["a learned potential's quench at 7 K/ps in LAMMPS, 4 melts to a run, 4 runs (397 to 400 atoms): 4,037 to 4,816 s each on 4 vCPUs (AMD EPYC).", "a learned potential's quench of 6 small cells in LAMMPS (79 atoms): 176 s on 4 vCPUs (AMD EPYC).", "r²SCAN relaxation, 6 runs (76 to 79 atoms): 19 to 79 s each on 16 vCPUs (AMD EPYC, Intel Xeon).", "r²SCAN single point, 6 runs (76 to 79 atoms): 5 to 10 s each on 16 vCPUs (AMD EPYC, Intel Xeon).", "HSE06 single point, 6 runs (76 to 79 atoms): 15 to 57 s each on 16 vCPUs (AMD EPYC, Intel Xeon)."]}